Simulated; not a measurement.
{"material": "Pmn2₁ AgCu₂PS₄(110) on I4₁/amd ScVO₄(110)", "family": "junctions of semiconductors and insulators", "design": {"substrate": "ScVO4", "film": "AgCu2PS4", "fit": 1}, "method": "One abrupt interface between two stoichiometric slabs in vacuum, at 0 K, with the film strained to the substrate. Indices are on the axes of each space group's standard setting. Each crystal was relaxed beforehand in r²SCAN+rVV10 in VASP. The learned potential PET-MAD ranked its faces and endings, and with D3 chose the arrangement, and but for magnetic metals and some other magnets set the film's thinning and inner displacements and each slab's far face, which DFT holds as they are. r²SCAN+rVV10 in our DFT code (PAW, 480 eV, dipole correction) relaxed up to 6 Å on each side of the interface, and the same atoms of each slab alone, for up to three pairs of endings. The values are those of the pair with the highest work of separation less the cost of its two cuts, which is the potential's less what the bare slabs gain in DFT. Band edges are those of the unstrained bulk crystals in HSE06, plus any spin–orbit shift from r²SCAN in VASP, lined up by the atoms' potentials in each slab's middle, and followed to the interface along any field there.", "check_against_measurements": {"summary": "The valence offsets were compared with published measurements on 103 pairs, whatever face was measured, and the conduction offsets on 40, many of them derived from measured gaps. They were 0.91 and 0.93 eV off (root mean square). Half of the valence offsets were within 0.38 eV, but 19 missed by over 1 eV, and the worst by 3.9 eV. Sorted afterwards, those with a face that is said to be made neutral by a partly filled plane, or with a warning of a field, did no better than predicting no change, and those with a gap of over 6 eV were about 1.2 eV off. The work and the dipole are unchecked. About a fifth of the library was added after this comparison: most of its magnets, ordered alloys and semimetals, every crystal of over 24 atoms, and those with Pr, Nd or a noble gas.", "properties": {"valence offset": {"bar": "missed, with a mean error in a change of 0.92 eV, against a bar of 0.35 and 1.76 for predicting no change", "least_change_taken_as_resolved": "0.95 eV"}, "conduction offset": {"bar": "missed, with a mean error in a change of 0.70 eV, against a bar of 0.35 and 1.42 for predicting no change", "least_change_taken_as_resolved": "0.95 eV"}}}, "warnings": ["Nothing tests how far the two crystals would react in time, or whether this interface could be grown. Other faces, endings or oxygen contents can give very different values."], "caution": "Some of these results are doubtful; see the notes after them.", "substrate": {"formula": "ScVO4", "space_group": "I4_1/amd", "lattice_lengths_A": [6.775, 6.775, 6.118], "face": "(110)", "cells_in_the_ending": 1, "outer_planes_before_relaxing": "O₂, ScV at 0.9 Å, O₂ at 1.9 Å, O₂ at 2.4 Å", "on_the_relaxed_bare_face": "each element's outermost atom lies at a depth of 0.0 Å for O, 0.9 Å for V and 1.1 Å for Sc", "hse06_gap_eV": 4.14, "r2scan_rvv10_gap_without_spin_orbit_coupling_eV": 2.99, "spin_orbit_coupling_included": false, "bare_ionisation_energy_eV": 8.87, "bare_electron_affinity_eV": 4.73}, "film": {"formula": "AgCu2PS4", "space_group": "Pmn2_1", "lattice_lengths_A": [7.581, 6.244, 6.148], "face": "(110)", "cells_in_the_ending": 1, "outer_planes_before_relaxing": "AgS, CuS at 0.4 Å, CuS at 1.2 Å, PS at 1.7 Å", "on_the_relaxed_bare_face": "each element's outermost atom lies at a depth of 0.0 Å for S, 0.5 Å for Ag, 1.0 Å for Cu and 1.7 Å for P", "note": "The lattice lengths are the unstrained crystal's, and the bare levels the strained film's.", "hse06_gap_eV": 2.49, "r2scan_rvv10_gap_without_spin_orbit_coupling_eV": 1.58, "spin_orbit_coupling_included": true, "bare_ionisation_energy_eV": 5.67, "bare_electron_affinity_eV": 3.17}, "fit": "1 cell of AgCu₂PS₄(110) on 2 of ScVO₄(110), with [001] along [001], in 58.6 Å² and 160 atoms; the film is strained by −0.5% and −2.5% in the plane and +1.8% along its normal", "values": {"valence_offset_eV": 3.17, "conduction_offset_eV": 1.52, "work_of_separation_J_per_m2": 0.35, "shortest_distance_across_A": 2.11, "interface_dipole_eV": -0.04, "alignment": "staggered (type II), with the lower conduction edge in ScVO₄ and the higher valence edge in AgCu₂PS₄"}, "standard_errors": {"valence_offset_eV": 0.2, "conduction_offset_eV": 0.2, "interface_dipole_eV": 0.2}, "definitions": {"valence_offset_eV": "The film's valence edge less the substrate's.", "conduction_offset_eV": "The film's conduction edge less the substrate's.", "work_of_separation_J_per_m2": "The energy to part the interface into two relaxed slabs, with the film still strained.", "shortest_distance_across_A": "The shortest distance between an atom of the substrate and one of the film.", "interface_dipole_eV": "How far joining raises the film's levels against the substrate's, from where a common vacuum level puts them.", "standard_errors": "Rough allowances for tied endings, a field in a slab, charge in r²SCAN's bands or a semimetal's gap on the k-mesh. They aren't statistical, and leave out the method's own error."}, "search": ["the learned potential PET-MAD, with D3's dispersion, relaxed 32 placings, and has a work of separation of 0.41 J/m² for this one", "ScVO₄ ends, before relaxing and in one cell of its face, in O₂, ScV at 0.9 Å, O₂ at 1.9 Å, O₂ at 2.4 Å", "AgCu₂PS₄ ends, before relaxing and in one cell of its face, in AgS, CuS at 0.4 Å, CuS at 1.2 Å, PS at 1.7 Å"], "other_endings": [], "bonding": "shortest distance across 2.11 Å (Cu–O, the film's atom first); contacts within 1.17 times their covalent radii and 0.7 Å of both atoms' shortest: Cu–O 1.7 per nm² at 2.11 Å, Ag–O 1.7 per nm² at 2.44 Å", "structure": {"cell_A": [[3.292, 5.156, 0.0], [-8.075, 5.156, 0.0], [0.0, 0.0, 53.76]], "symbols": "O O Sc V O O O O Sc V O O O O Sc V O O O O Sc V O O O O Sc V O O O O Sc V O O O O Sc V O O O O Sc V O O O O Sc V O O O O Sc V O O O O Sc V O O O O Sc V O O O O Sc V O O O O Sc V O O O O Sc V O O O O Sc V O O Ag S Cu S Cu S P S S P S Cu S Cu S Ag Ag S Cu S Cu S P S S P S Cu S Cu S Ag Ag S Cu S Cu S P S S P S Cu S Cu S Ag Ag S Cu S Cu S P S S P S Cu S Cu S Ag", "substrate_atoms": 96, "positions_from_the_learned_potential_A": [[-3.72, 6.26, 7.37], [-1.03, 4.06, 7.37], [-5.23, 5.17, 8.47], [-1.19, 2.58, 8.21], [-5.0, 7.44, 9.18], [0.21, 2.88, 9.2], [-6.68, 5.58, 9.83], [1.9, 4.74, 9.83], [-6.43, 7.74, 10.68], [-2.39, 5.16, 10.73], [-0.19, 1.4, 11.66], [-4.58, 8.91, 11.65], [0.64, 3.74, 12.19], [-5.42, 6.57, 12.19], [-3.59, 7.73, 13.12], [-5.23, 5.16, 13.12], [-0.92, 4.73, 14.04], [-3.87, 5.58, 14.04], [-5.06, 8.16, 14.59], [0.28, 2.15, 14.59], [-2.39, 5.16, 15.51], [1.65, 2.58, 15.51], [1.45, 4.0, 16.44], [-6.24, 6.32, 16.44], [-3.4, 6.32, 16.98], [-1.39, 4.0, 16.98], [0.45, 5.16, 17.91], [-3.59, 7.73, 17.91], [-4.96, 7.31, 18.83], [0.17, 3.0, 18.83], [-6.71, 5.58, 19.38], [1.92, 4.73, 19.38], [1.65, 2.58, 20.3], [-2.39, 5.16, 20.3], [-0.16, 1.41, 21.26], [-4.6, 8.88, 21.22], [0.62, 3.73, 21.87], [-5.38, 6.54, 21.72], [-1.2, 2.57, 22.7], [-5.19, 5.18, 22.68], [-1.0, 4.8, 23.67], [-3.84, 5.66, 23.63], [-5.1, 8.15, 24.08], [0.18, 2.29, 24.36], [-4.77, 10.27, 24.9], [-6.38, 7.7, 25.14], [1.94, 3.9, 26.19], [-6.27, 6.14, 25.79], [-1.33, 1.1, 7.37], [-3.43, 9.22, 7.37], [0.45, 5.17, 8.47], [-3.58, 7.74, 8.21], [-2.61, 2.28, 9.18], [-2.18, 8.03, 9.2], [-1.0, 5.58, 9.83], [-3.78, 4.74, 9.83], [-4.04, 2.58, 10.68], [-8.07, 5.16, 10.73], [-2.58, 6.55, 11.66], [-2.19, 3.75, 11.65], [-5.05, 3.74, 12.19], [0.27, 6.57, 12.19], [-1.2, 2.58, 13.12], [0.45, 5.16, 13.12], [-6.6, 4.73, 14.04], [1.82, 5.58, 14.04], [-2.67, 3.0, 14.59], [-2.11, 7.31, 14.59], [3.29, 5.16, 15.51], [-0.75, 7.73, 15.51], [-4.23, 4.0, 16.44], [-0.55, 6.32, 16.44], [-1.0, 1.16, 16.98], [-3.78, 9.15, 16.98], [-5.23, 5.16, 17.91], [-1.2, 2.58, 17.91], [-2.56, 2.15, 18.83], [-2.22, 8.16, 18.83], [-1.02, 5.58, 19.38], [-3.76, 4.73, 19.38], [-0.75, 7.73, 20.3], [3.29, 5.16, 20.3], [-2.55, 6.58, 21.25], [-2.19, 3.74, 21.23], [-4.99, 3.74, 21.82], [0.28, 6.51, 21.74], [-3.54, 7.77, 22.69], [0.41, 5.17, 22.75], [-6.64, 4.77, 23.51], [1.81, 5.57, 23.65], [-2.74, 2.79, 24.06], [-2.22, 7.56, 24.39], [-2.35, 5.51, 25.06], [-3.96, 2.73, 25.2], [-3.66, 4.2, 26.07], [-0.69, 6.43, 26.04], [-2.81, 7.58, 45.84], [-5.45, 4.69, 46.39], [-3.62, 4.01, 45.34], [-1.85, 5.33, 45.78], [2.15, 4.31, 44.38], [-0.08, 0.92, 45.14], [-6.18, 5.69, 44.74], [-5.08, 7.45, 44.69], [-2.98, 2.22, 44.26], [-0.96, 5.76, 43.99], [0.16, 4.1, 43.51], [-0.92, 2.08, 43.37], [-5.98, 4.64, 42.93], [-3.77, 7.8, 42.87], [-2.28, 6.11, 42.43], [-3.54, 3.93, 42.41], [1.46, 4.43, 41.38], [-0.53, 1.36, 41.3], [-6.48, 5.86, 41.05], [-5.07, 7.62, 40.95], [-1.25, 6.16, 40.42], [-3.3, 2.87, 40.08], [-1.3, 2.5, 39.75], [-0.3, 4.3, 39.58], [-6.21, 4.45, 39.32], [-4.1, 7.92, 39.15], [-2.92, 6.26, 38.81], [-4.1, 4.34, 38.5], [-1.13, 1.49, 37.95], [1.13, 4.64, 37.87], [-5.44, 8.15, 37.58], [-6.76, 6.05, 37.45], [-1.85, 6.51, 36.53], [-3.82, 3.46, 36.42], [-1.67, 2.79, 36.15], [-0.26, 4.55, 36.05], [-4.51, 8.25, 35.51], [-6.56, 4.96, 35.18], [-4.56, 4.58, 34.85], [-3.56, 6.38, 34.67], [-1.4, 1.37, 34.42], [0.71, 4.85, 34.25], [1.89, 3.19, 33.91], [0.72, 1.27, 33.59], [-4.39, 3.58, 33.05], [-2.18, 6.75, 32.91], [-0.63, 5.09, 32.68], [-1.95, 3.0, 32.56], [-5.13, 8.6, 31.6], [-7.0, 5.5, 31.58], [-4.86, 4.84, 31.2], [-3.51, 6.66, 31.06], [0.22, 5.0, 30.6], [-1.73, 1.7, 30.43], [0.27, 1.41, 29.98], [1.27, 3.2, 29.72], [-4.63, 3.5, 29.41], [-2.47, 6.91, 29.26], [-1.28, 5.28, 28.89], [-2.45, 3.56, 29.54], [-7.75, 5.58, 28.24], [-5.3, 8.64, 28.11], [-3.64, 7.18, 27.6], [-5.24, 5.22, 27.73]], "relaxed_positions_A": [[-3.72, 6.26, 7.37], [-1.03, 4.06, 7.37], [-5.23, 5.17, 8.47], [-1.19, 2.58, 8.21], [-5.0, 7.44, 9.18], [0.21, 2.88, 9.2], [-6.68, 5.58, 9.83], [1.9, 4.74, 9.83], [-6.43, 7.74, 10.68], [-2.39, 5.16, 10.73], [-0.19, 1.4, 11.66], [-4.58, 8.91, 11.65], [0.64, 3.74, 12.19], [-5.42, 6.57, 12.19], [-3.59, 7.73, 13.12], [-5.23, 5.16, 13.12], [-0.92, 4.73, 14.04], [-3.87, 5.58, 14.04], [-5.06, 8.16, 14.59], [0.28, 2.15, 14.59], [-2.39, 5.16, 15.51], [1.65, 2.58, 15.51], [1.45, 4.0, 16.44], [-6.24, 6.32, 16.44], [-3.4, 6.32, 16.98], [-1.39, 4.0, 16.98], [0.45, 5.16, 17.91], [-3.59, 7.73, 17.91], [-4.96, 7.31, 18.83], [0.17, 3.0, 18.83], [-6.71, 5.58, 19.38], [1.92, 4.73, 19.38], [1.65, 2.58, 20.3], [-2.39, 5.16, 20.3], [-0.17, 1.41, 21.25], [-4.59, 8.88, 21.2], [0.62, 3.73, 21.85], [-5.39, 6.53, 21.69], [-1.17, 2.58, 22.71], [-5.19, 5.18, 22.68], [-1.0, 4.8, 23.65], [-3.84, 5.68, 23.62], [-5.12, 8.15, 24.01], [0.15, 2.28, 24.35], [-4.76, 10.32, 24.91], [-6.38, 7.72, 25.11], [1.97, 3.92, 26.14], [-6.25, 6.14, 25.73], [-1.33, 1.1, 7.37], [-3.43, 9.22, 7.37], [0.45, 5.17, 8.47], [-3.58, 7.74, 8.21], [-2.61, 2.28, 9.18], [-2.18, 8.03, 9.2], [-1.0, 5.58, 9.83], [-3.78, 4.74, 9.83], [-4.04, 2.58, 10.68], [-8.07, 5.16, 10.73], [-2.58, 6.55, 11.66], [-2.19, 3.75, 11.65], [-5.05, 3.74, 12.19], [0.27, 6.57, 12.19], [-1.2, 2.58, 13.12], [0.45, 5.16, 13.12], [-6.6, 4.73, 14.04], [1.82, 5.58, 14.04], [-2.67, 3.0, 14.59], [-2.11, 7.31, 14.59], [3.29, 5.16, 15.51], [-0.75, 7.73, 15.51], [-4.23, 4.0, 16.44], [-0.55, 6.32, 16.44], [-1.0, 1.16, 16.98], [-3.78, 9.15, 16.98], [-5.23, 5.16, 17.91], [-1.2, 2.58, 17.91], [-2.56, 2.15, 18.83], [-2.22, 8.16, 18.83], [-1.02, 5.58, 19.38], [-3.76, 4.73, 19.38], [-0.75, 7.73, 20.3], [3.29, 5.16, 20.3], [-2.56, 6.58, 21.24], [-2.19, 3.73, 21.22], [-4.97, 3.74, 21.8], [0.26, 6.49, 21.7], [-3.53, 7.78, 22.7], [0.4, 5.17, 22.73], [-6.65, 4.77, 23.48], [1.82, 5.58, 23.62], [-2.77, 2.76, 23.98], [-2.22, 7.58, 24.37], [-2.35, 5.54, 25.09], [-3.95, 2.73, 25.16], [-3.61, 4.18, 26.03], [-0.66, 6.42, 25.99], [-2.81, 7.55, 45.81], [-5.45, 4.66, 46.36], [-3.62, 3.98, 45.31], [-1.85, 5.3, 45.75], [2.15, 4.28, 44.36], [-0.08, 0.89, 45.11], [-6.18, 5.66, 44.72], [-5.08, 7.43, 44.66], [-2.98, 2.2, 44.24], [-0.96, 5.73, 43.96], [0.16, 4.08, 43.48], [-0.92, 2.06, 43.34], [-5.98, 4.62, 42.9], [-3.77, 7.77, 42.84], [-2.28, 6.08, 42.4], [-3.54, 3.9, 42.38], [1.46, 4.4, 41.35], [-0.53, 1.34, 41.27], [-6.48, 5.83, 41.02], [-5.07, 7.6, 40.92], [-1.25, 6.14, 40.39], [-3.3, 2.85, 40.06], [-1.3, 2.48, 39.72], [-0.3, 4.27, 39.55], [-6.21, 4.42, 39.29], [-4.1, 7.89, 39.12], [-2.92, 6.23, 38.78], [-4.1, 4.32, 38.47], [-1.13, 1.47, 37.93], [1.13, 4.62, 37.84], [-5.44, 8.12, 37.55], [-6.76, 6.02, 37.42], [-1.85, 6.48, 36.5], [-3.82, 3.43, 36.39], [-1.67, 2.76, 36.12], [-0.26, 4.53, 36.02], [-4.51, 8.22, 35.48], [-6.56, 4.93, 35.15], [-4.56, 4.56, 34.82], [-3.56, 6.36, 34.65], [-1.4, 1.35, 34.39], [0.71, 4.82, 34.22], [1.89, 3.16, 33.88], [0.72, 1.24, 33.56], [-4.39, 3.55, 33.02], [-2.18, 6.72, 32.89], [-0.63, 5.06, 32.65], [-1.96, 2.99, 32.56], [-5.16, 8.62, 31.59], [-6.99, 5.49, 31.53], [-4.83, 4.84, 31.17], [-3.53, 6.67, 31.04], [0.29, 5.01, 30.59], [-1.72, 1.72, 30.42], [0.27, 1.41, 29.96], [1.28, 3.2, 29.67], [-4.66, 3.49, 29.38], [-2.47, 6.88, 29.26], [-1.26, 5.25, 28.91], [-2.48, 3.53, 29.47], [-7.77, 5.59, 28.18], [-5.28, 8.65, 28.04], [-3.64, 7.14, 27.57], [-5.27, 5.27, 27.79]], "largest_force_eV_per_A": 0.025}, "notes_on_the_results": {"warnings": ["In r²SCAN's narrower gaps the two crystals' bands overlap, so charge that passes between them may make the offsets too small."]}, "run_times": ["structure search with the learned potential PET-MAD and D3 (160 atoms): 301 s on 16 vCPUs (Intel Xeon).", "r²SCAN+rVV10 potentials and edges of a bulk crystal in our DFT code, 2 runs (12 to 16 atoms): 7 to 9 s each on 16 vCPUs (AMD EPYC).", "HSE06 band edges of a bulk crystal in our DFT code, 2 runs (12 to 16 atoms): 10 to 15 s each on 16 vCPUs (AMD EPYC).", "r²SCAN+rVV10 relaxation of a slab in our DFT code, 3 runs (64 to 160 atoms): 90 to 519 s each on 16 vCPUs (AMD EPYC, Intel Xeon).", "r²SCAN+rVV10 single point of a slab in our DFT code, 3 runs (64 to 160 atoms): 36 to 137 s each on 16 vCPUs (Intel Xeon)."]}